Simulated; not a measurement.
{"property": "nucleation of a metal on a surface: a small cluster, flat against heaped", "metal": "Co", "atoms": 4, "substrate": "monolayer WSe₂", "series": ["Co clusters on monolayer WSe₂, by the number of atoms", "Clusters of 4 atoms on monolayer WSe₂, by the metal", "Clusters of 4 Co atoms, by the substrate"], "slab": "It's one free-standing layer. Its cell has 48 atoms.", "method": "Plane-wave PAW DFT, with a dipole correction, a 2×2 k-mesh and 0.03 eV of Gaussian smearing, from which the energies are extrapolated to none. r²SCAN+rVV10 (cutoff 510 eV) chose the structures. PBEsol (420 eV) and rev-vdW-DF2 (420 eV) relaxed those again wherever they give a value, with no wider search. Each of these has its own lattice constant. HSE06+D3(BJ) (420 eV) gives single points on r²SCAN+rVV10's structures. In the DFT code each final energy had a search for lower electronic states with collinear spins, which doesn't try every magnetic order. There is no spin–orbit, zero-point or thermal term, and no vibrations were calculated. The free atom is in each method's lowest state, which needn't be the real atom's.", "search": "The learned potentials PET-MAD-S v1.6.0 and PET-OMat-S v1.0.0 (with D3) and a third one relaxed 450 random, grown and altered starts, and any that split or came within 4.3 Å of its periodic image was dropped. r²SCAN+rVV10 at 450 eV on a 1×1 k-mesh shifted off Γ began to relax 21 of their low structures, and went on with 7, of which 5 had the full settings. A potential also chose some of the relaxations' steps, but every structure here ends on DFT's own forces (at most 0.06 eV/Å, or 0.08 in the other relaxed methods).", "definitions": "A cluster is heaped if an atom sits on top of others, or stands over 1.2 Å above one and clearly further from the slab, so an upright one counts. Any other is called flat, and can be tilted, puckered or even three-dimensional. Either may be a saddle. One under which a bond of the slab has parted counts apart, as reacted. Reactions, alloying and defects weren't searched for. But for their difference, the energies are of the lower of flat and heaped, and a positive binding is a gain.", "known_errors": "This method missed our own marks against measurements. In r²SCAN+rVV10, dimers' binding on metals had a median error of 47% (0.09 eV; always guessing the measured median gives 34%), too strong in 6 of 14, with the right sign in 10 of 11 changes over 0.1 eV. Lone atoms' binding, nearly all on metals, had a median error of 26% (0.53 eV; always guessing the measured median gives 15%), too strong in 21 of 26, with the right sign in 48 of 62 changes over 0.1 eV. Whether the flat cluster of six is the lower gave the observed wetting in 50 of 59 pairs, and wrongly said 'wets' in 9 and 'does not wet' in 0, while guessing that metals alone are wetted gets 50. No nitride, silica or passivated face was among these. A search of twice the effort from another seed, on 25 random pairs of this sort, ended over 0.1 eV lower for 8 of 129 structures and as much higher for 1 (by at most 1.2 eV, or 11% of that one's binding against free atoms). It found 6 forms that the first hadn't, and missed 3. With a denser mesh (and a metal one layer thicker) or a wider sheet, the binding per atom of 12 clusters of four against free atoms moved by at most 0.09 eV (2%). Heaped less flat moved by at most 0.11 eV (10% of its mean size), but for one case whose new search missed the lowest heap, by 2.0 eV.", "doubts": ["Some of these results are doubtful; see the notes after them."], "note": "Its flat form's atoms differ in height by 1.4 Å, so that form isn't a level layer.", "energies_eV": {"heaped less flat, for the whole cluster (positive if flat is lower)": {"r²SCAN+rVV10": -0.42, "HSE06+D3(BJ)": -0.06}, "binding per atom, against lone adatoms": {"r²SCAN+rVV10": 0.76, "PBEsol": 0.71, "rev-vdW-DF2": 0.76, "HSE06+D3(BJ)": 0.86}, "binding of the last atom, against a lone adatom": {"r²SCAN+rVV10": 1.25, "PBEsol": 1.68, "rev-vdW-DF2": 1.45}, "energy per atom over the bulk metal": {"r²SCAN+rVV10": 2.42, "PBEsol": 2.4, "rev-vdW-DF2": 2.33}, "binding per atom, against free atoms": {"r²SCAN+rVV10": 2.47, "PBEsol": 3.42, "rev-vdW-DF2": 2.84, "HSE06+D3(BJ)": 1.73}, "binding against two clusters, of 2 and 2 atoms": {"r²SCAN+rVV10": 1.13, "PBEsol": 0.88, "rev-vdW-DF2": 0.98, "HSE06+D3(BJ)": 1.32}}, "agreement_on_the_sign": {"heaped less flat, for the whole cluster (positive if flat is lower)": "all 2 methods agree", "binding per atom, against lone adatoms": "all 4 methods agree"}, "changes_of_form": ["In PBEsol the flat cluster became heaped.", "In rev-vdW-DF2 the flat cluster became heaped."], "reacted_over_the_lowest_intact_in_r²SCAN+rVV10_eV": -2.32, "structures_in_r²SCAN+rVV10": {"surface_cell_ang": [[13.2, 0.0], [6.6, 11.43]], "flat": {"shape": "three-dimensional", "raised_atoms": 0, "distances_between_neighbours_ang": [2.22, 2.32, 2.32, 2.41, 2.58], "each_atom's_nearest_in_the_slab_ang": ["Se 2.48", "Se 2.44", "Se 2.51", "Se 2.25, Se 2.29, Se 2.35"], "heights_over_the_clean_slab's_highest_atom_but_H_ang": [2.22, 2.12, 2.52, 1.17], "largest_move_of_a_slab_atom_but_H_ang": 0.14, "bader_charge_e": 0.63, "atoms'_Hirshfeld_moments_muB": [2.2, 2.1, 2.3, 1.4], "moment_of_the_cell_muB": 8.0, "highest_filled_and_lowest_empty_level_on_the_mesh_from_the_vacuum_eV": [-4.23, -3.67], "binding_within_the_cluster_lifted_off_and_frozen_eV": 6.88, "binding_of_that_frozen_cluster_to_the_slab_eV": 2.58, "distance_to_its_periodic_image_ang": 9.4, "atoms_from_its_middle_ang": ["Co -0.72 -1.89 0.22", "Co -1.14 0.39 0.11", "Co 0.97 -0.19 0.51", "Co 0.89 1.69 -0.84"], "nearest_slab_atoms_ang": ["Se -0.74 2.78 -1.95", "Se 1.05 -0.27 -2.00", "Se 2.69 2.73 -1.92", "Se -2.26 -0.11 -2.00", "Se -0.65 -3.00 -2.01", "W 0.99 1.79 -3.61"]}, "heaped": {"shape": "three-dimensional", "raised_atoms": 1, "distances_between_neighbours_ang": [2.29, 2.32, 2.35, 2.36, 2.38, 2.4], "each_atom's_nearest_in_the_slab_ang": ["Se 2.21, Se 2.22, Se 2.26", "Se 2.48, Se 2.76", "Se 3.59", "Se 2.49"], "heights_over_the_clean_slab's_highest_atom_but_H_ang": [1.03, 1.98, 3.3, 2.49], "largest_move_of_a_slab_atom_but_H_ang": 0.13, "bader_charge_e": 0.58, "atoms'_Hirshfeld_moments_muB": [0.3, 1.9, 2.0, 1.9], "moment_of_the_cell_muB": 6.0, "highest_filled_and_lowest_empty_level_on_the_mesh_from_the_vacuum_eV": [-3.89, -3.23], "binding_within_the_cluster_lifted_off_and_frozen_eV": 7.1, "binding_of_that_frozen_cluster_to_the_slab_eV": 2.78, "distance_to_its_periodic_image_ang": 11.2, "atoms_from_its_middle_ang": ["Co -0.85 0.19 -1.17", "Co 0.93 -1.11 -0.22", "Co -0.82 -0.27 1.10", "Co 0.75 1.19 0.29"], "nearest_slab_atoms_ang": ["Se -0.93 -1.79 -2.15", "Se 0.81 1.26 -2.19", "Se -2.63 1.21 -2.12", "Se 2.33 -1.66 -2.19", "W -0.94 0.22 -3.84"]}, "reacted": {"shape": "three-dimensional", "distances_between_neighbours_ang": [2.26, 2.3, 2.5, 2.5, 2.56, 2.56], "each_atom's_nearest_in_the_slab_ang": ["W 2.27, W 2.27, Se 2.35, Se 2.35, W 2.58", "Se 2.38, Se 2.45, W 2.50, Se 2.51, W 2.56", "Se 2.38, Se 2.44, W 2.49, Se 2.52, W 2.55", "Se 2.21"], "heights_over_the_clean_slab's_highest_atom_but_H_ang": [-0.77, 0.09, 0.08, 1.48], "slab_bonds_parted": {"Se–W": 3}, "largest_move_of_a_slab_atom_but_H_ang": 2.43, "bader_charge_e": 0.71, "atoms'_Hirshfeld_moments_muB": [0.4, 1.5, 1.5, 2.2], "moment_of_the_cell_muB": 6.0, "highest_filled_and_lowest_empty_level_on_the_mesh_from_the_vacuum_eV": [-4.86, -4.24], "distance_to_its_periodic_image_ang": 10.9, "atoms_from_its_middle_ang": ["Co 0.94 0.54 -0.99", "Co -0.26 -1.48 -0.13", "Co -1.41 0.51 -0.14", "Co 0.73 0.43 1.26"], "nearest_slab_atoms_ang": ["Se -1.04 -0.60 2.09", "W -0.54 1.96 -1.98", "W 1.43 -1.45 -1.98", "Se 1.32 2.71 -0.18", "Se 3.01 -0.22 -0.18", "Se -2.11 2.79 -0.16", "Se 1.36 -3.23 -0.16", "Se -3.75 -0.21 -0.19", "Se -2.05 -3.15 -0.19", "W -2.12 -1.23 -1.87", "W 3.04 1.75 -1.87", "Se -0.36 -0.21 -3.40", "W -3.64 1.72 -1.90", "W -0.33 -4.02 -1.90", "Se 1.32 2.64 -3.59", "Se 2.95 -0.18 -3.59"]}}, "states_in_HSE06+D3(BJ)": {"flat": {"moment_of_the_cell_muB": 8.0, "highest_filled_and_lowest_empty_level_on_the_mesh_from_the_vacuum_eV": [-4.1, -3.42]}, "heaped": {"moment_of_the_cell_muB": 6.0, "highest_filled_and_lowest_empty_level_on_the_mesh_from_the_vacuum_eV": [-4.01, -2.97]}, "clean slab": {"band_edges_from_the_vacuum_on_a_3x3_mesh_through_Gamma_eV": [-5.48, -3.44]}, "D3's_part_of_heaped_less_flat_which_can_jump_with_coordination_eV": 0.16}, "lone_adatom": {"binding_against_the_free_atom_eV": {"r²SCAN+rVV10": 1.71, "PBEsol": 2.7, "rev-vdW-DF2": 2.08, "HSE06+D3(BJ)": 0.87}, "in_r²SCAN+rVV10": {"each_atom's_nearest_in_the_slab_ang": ["Se 2.20, Se 2.21, Se 2.26"], "heights_over_the_clean_slab's_highest_atom_but_H_ang": [0.97], "largest_move_of_a_slab_atom_but_H_ang": 0.16, "bader_charge_e": 0.34, "atoms'_Hirshfeld_moments_muB": [1.2], "moment_of_the_cell_muB": 1.0, "highest_filled_and_lowest_empty_level_on_the_mesh_from_the_vacuum_eV": [-4.32, -3.61]}}, "free_atom's_unpaired_electrons": {"r²SCAN+rVV10": 3.0, "PBEsol": 3.0, "rev-vdW-DF2": 3.0, "HSE06+D3(BJ)": 3.0}, "bulk_metal_cohesive_energy_eV": {"r²SCAN+rVV10": 4.89, "PBEsol": 5.82, "rev-vdW-DF2": 5.17}, "fcc_Co_over_the_hcp_that_is_the_reference_eV": {"r²SCAN+rVV10": -0.04, "PBEsol": 0.02, "rev-vdW-DF2": 0.02}, "clean_slab_in_r²SCAN+rVV10": {"band_edges_from_the_vacuum_on_a_3x3_mesh_through_Gamma_eV": [-5.35, -3.64]}, "other_runs": "Those of the lone adatom, the clean slab and the other references are in this pair's record of two atoms, and each smaller cluster's in its own.", "notes_on_the_results": {"doubts": ["With 2, 3 and 4 Co a reacted structure lies lower in r²SCAN+rVV10, so the intact ones that the energies use are only metastable.", "The program questioned the state or energy of the flat cluster in HSE06+D3(BJ) (dispersion_reference_change)."]}, "run_times": ["relaxations with a learned potential, and not DFT, 5 runs (52 atoms): 1 to 11 s each on one shared H100.", "search for a cluster's structures on the learned potential PET-MAD-S v1.6.0 (52 atoms): 237 s on 8 vCPUs (AMD EPYC).", "search for a cluster's structures on the learned potential PET-OMat-S v1.0.0 (52 atoms): 269 s on 8 vCPUs (AMD EPYC).", "r²SCAN+rVV10 points of a first look at a cluster, in the DFT code, 8 runs (52 atoms): 107 to 373 s each on 8 vCPUs (AMD EPYC).", "r²SCAN+rVV10 points of a first look at a cluster (first steps chosen on PET-MAD-S v1.6.0, corrected to them), in the DFT code, 5 runs (52 atoms): 129 to 404 s each on 8 vCPUs (AMD EPYC).", "r²SCAN+rVV10 points of a first look at a cluster (first steps chosen on PET-OMat-S v1.0.0, corrected to them), in the DFT code, 8 runs (52 atoms): 168 to 616 s each on 8 vCPUs (AMD EPYC, Intel Xeon).", "r²SCAN+rVV10 points that relax a cluster (first steps chosen on PET-MAD-S v1.6.0, corrected to them), in the DFT code (52 atoms): 461 s on 8 vCPUs (AMD EPYC).", "r²SCAN+rVV10 points that relax a cluster, in the DFT code, 4 runs (52 atoms): 223 to 980 s each on 8 vCPUs (AMD EPYC, Intel Xeon).", "r²SCAN+rVV10 points that relax a cluster (first steps chosen on PET-OMat-S v1.0.0, corrected to them), in the DFT code, 2 runs (52 atoms): 96 to 265 s each on 8 vCPUs (AMD EPYC).", "r²SCAN+rVV10 points that relax a cluster, with the search for lower states (first steps chosen on PET-OMat-S v1.0.0, corrected to them), in the DFT code, 2 runs (52 atoms): 1,146 to 1,252 s each on 16 vCPUs (AMD EPYC).", "r²SCAN+rVV10 points that relax a cluster, with the search for lower states (first steps chosen on PET-MAD-S v1.6.0, corrected to them), in the DFT code (52 atoms): 1,225 s on 16 vCPUs (AMD EPYC).", "r²SCAN+rVV10 points that relax a cluster, with the search for lower states, in the DFT code, 2 runs (52 atoms): 785 to 4,071 s each on 16 vCPUs (AMD EPYC).", "PBEsol points that relax a cluster, with the search for lower states (first steps chosen on PET-OMat-S v1.0.0, corrected to them), in the DFT code (52 atoms): 1,295 s on 16 vCPUs (AMD EPYC).", "rev-vdW-DF2 points that relax a cluster, with the search for lower states (first steps chosen on PET-OMat-S v1.0.0, corrected to them), in the DFT code (52 atoms): 1,216 s on 16 vCPUs (AMD EPYC).", "HSE06+D3(BJ) single point of a cluster on its slab, with the search for lower states, in the DFT code (52 atoms): 160 s on one H200.", "r²SCAN+rVV10 single points of a cluster lifted off its slab, with the search for lower states, in the DFT code, 2 runs (4 atoms): 660 to 693 s each on 8 vCPUs (AMD EPYC).", "PBEsol points that relax a cluster, with the search for lower states, in the DFT code (52 atoms): 672 s on 16 vCPUs (AMD EPYC).", "rev-vdW-DF2 points that relax a cluster, with the search for lower states, in the DFT code (52 atoms): 1,516 s on 16 vCPUs (AMD EPYC).", "HSE06+D3(BJ) single point of a cluster on its slab, with the search for lower states, in the DFT code (52 atoms): 192 s on one H100."]}